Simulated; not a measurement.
{"formula": "LaPdPtIn2", "space_group": "P4/nmm", "property": "plasma frequency and Fermi velocity", "method": {"name": "r²SCAN", "program": "The DFT code and BoltzTraP2 26.3.1", "known_error": "In our tests on 28 metals, its plasma frequencies missed the measured ones by 13% in the median and were mostly too high, most of all in the magnets Fe and FeSn, at 1.7 and 2.6 times the measured."}, "notes": ["BoltzTraP2 interpolated the bands from 228 irreducible k-points. The sums over the Fermi surface are at 300 K, without spin–orbit coupling. The plasma frequency is Drude's, unscreened. All electrons are taken to have one mean free path λ, which isn't calculated. Correlations that make electrons heavier are left out."], "structure": {"origin_choice": 2, "cell": {"a": 4.598, "c": 10.809}, "sites": [["La", "2c", 0.25, 0.25, 0.249], ["Pd", "2a", 0.75, 0.25, 0], ["Pt", "2c", 0.25, 0.25, 0.6365], ["In", "2b", 0.75, 0.25, 0.5], ["In", "2c", 0.25, 0.25, 0.8786]], "relaxed_in": "r²SCAN", "starting_structure": "a guess, made by putting other elements into a known structure and scaling its cell"}, "values": {"plasma_frequency_eV": 4.23, "rms_fermi_velocity_1e5_m_per_s": 4.92, "resistivity_times_mean_free_path_1e-16_ohm_m2": 14.3, "lowest_plasma_frequency_eV": 2.78, "highest_plasma_frequency_eV": 4.79, "resistivity_times_mean_free_path_along_best_axis_1e-16_ohm_m2": 11.1, "resistivity_times_mean_free_path_along_worst_axis_1e-16_ohm_m2": 33.7}, "ground_state": {"method": "r²SCAN", "program": "dft", "energy_above_hull_meV_per_atom": 56, "magnetic_order": "none"}, "notes_on_the_results": {"notes": ["The plasma frequency is 4.79 eV in the ab plane and 2.78 along c, with a root mean square of 4.23. On their own k-mesh, these sums have 0.65 states per eV and atom at the Fermi level.", "The resistivity times λ is 11.1 × 10⁻¹⁶ Ω m² in the ab plane and 33.7 along c, with a harmonic mean of 14.3."]}, "run_times": {"this_property": ["r²SCAN single point with band energies (10 atoms, 196 k-points, bands at 40 k-points): 28 s on 4 vCPUs (Intel Xeon).", "r²SCAN single point with band energies, 4 runs (10 atoms, 196 k-points): from 7 s (bands at 98 k-points) to 24 s (bands at 320 k-points) on 16 vCPUs, summing to 68 s.", "BoltzTraP2, band interpolation and Boltzmann transport, 3 runs (10 atoms, 10 bands): from 6 s (40 irreducible k-points) to 7 s (228 irreducible k-points) on 4 vCPUs (AMD EPYC), summing to 20 s.", "Together these used 21 vCPU-minutes."]}}